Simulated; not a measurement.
{"reaction": "BBr3 + (CH3)3CNH2 → BBr2NHC(CH3)3 + HBr", "what": "Protolysis in the gas: the (CH3)3CNH of (CH3)3CNH2 takes the place of Br on B, and that leaves with its H.", "about": "One reaction of two uncharged molecules in the gas. The first is a precursor for atomic layer or chemical vapour deposition, a fragment of one or the product of its earlier exchanges, and the other a co-reactant, etchant, by-product or radical that it may meet. Such reactions run where doses overlap, and are only analogues of those on a surface. The reaction was listed by rule, so the same pair may react faster in another way, and its molecules may never have been made. Each is taken as a monomer, though some, such as BH3 and many of Al's, dimerise. Formulas show which atoms are joined, and no multiple bonds.", "method": {"program": "PySCF 2.15.1, in Gaussian basis sets with density fitting. Elements beyond Kr have scalar-relativistic core potentials, and lighter ones no relativity.", "search": "The learned potential OrbMol-v2 searched each molecule's shapes, conformers and spins. It sought the path from random guesses with the bonds half made, and by drawing the free molecules together, and followed each saddle down on both sides. Isomers of one complex are taken to interconvert freely.", "structures": "The lowest few forms of each molecule and the lowest path's saddles were relaxed in ωB97X-D3(BJ), in def2-TZVP with def2-SVP on C and H. So were that path's intermediates, and the reactants' complex and the deepest one where the potential binds them by over 34 kJ/mol, in one whole spin. That functional also gave the harmonic vibrations (by finite differences), the dipoles, the Mayer bond orders and the Hirshfeld charges, whose free atoms are spherical, spin-restricted Hartree–Fock ones.", "energies": "Single points on those structures in def2-TZVPD, with no counterpoise correction. ωB97M-V is the main method, and each molecule has the spin that is lowest in it. Open shells are unrestricted, and so is a singlet saddle, pair's complex or molecule with a partly filled d shell, where ωB97X-D3(BJ) finds that lower. Those states were tested for stability only in that functional, from which the others start. The d⁰ molecules of Cr, Ru and Os were tested too, unless a doubt says otherwise, but are taken as open shells only where all four functionals prefer that by 8 kJ/mol or more, since exact exchange favours it. Other singlet molecules are restricted and untested. r²SCAN has no exact exchange, and usually puts barriers too low. Spin–orbit coupling is left out, but for the levels of free O, OH and halogen atoms, which are from separate first-order PBE0 runs in our DFT code.", "CCSD(T)": "On restricted Hartree–Fock orbitals with a frozen core, in def2-TZVPP, plus MP2's change on going to def2-QZVPP. It isn't extrapolated to a complete basis. Transition metals' outer s and p shells, and the d shells of Ga to Br and In to I, are correlated in these valence bases with no counterpoise correction, which overbinds their saddles and complexes (by up to 26 kJ/mol, or 39%, in a few tests in MP2).", "thermal_terms": "Ideal gases at 1 bar, of rigid rotors with unscaled harmonic vibrations, each in one conformer. The entropy of modes under about 100 cm⁻¹ is damped by Grimme's formula. All the methods share these terms.", "rates": "Transition-state theory from the free reactants over each saddle, with Eckart's tunnelling. That is in series with their meeting, as hard spheres 5 Å across, and with the products' parting, by detailed balance with such a meeting (or for a single product, with its falling apart at kT/h). They're forward rates, in the limit of high pressure, with any complex in a steady state. An error of 10 kJ/mol changes one eightfold at 300 °C. The shared entropies' error can be tenfold too, and isn't in the spread."}, "known_errors": ["Against measurements on small molecules, ωB97M-V missed three of our five marks. Its reaction enthalpies are off by 7 kJ/mol on average (8%) in 27 cases with no transition metal, which passed, and by 20 (24%) in 14 with one, which missed. Its 16 rates of abstraction are off threefold on average, which passed. Its 12 other rates are off twentyfold, and their changes between like cases by 106%, which missed. The worst are its only two of transition metals: Ti(NMe2)4 with NH3 is ten million times too slow, for no known reason, and Fe(CO)4 with H2, which changes spin, 20,000 times too fast. Its 20 activation energies are off by 7 kJ/mol (42%), which missed. In that order CCSD(T), which lacks that Ti case, is off by 6%, 16%, elevenfold, eightfold and 21%. Four more cases have no calculated rate. Nearly all the rates are of silanes and germanes, and none is of Mo, W, Ru, Rh or Ir, nor of an exchange between centres, a silylation, an addition to an oxo or a transfer of O.", "In 47 random cases with a rate, most of them small, a separate search from other random starts gave one over ten times higher in 1 (2%), by 300,000 times, and over ten times lower in 2.", "DFT refines only the potential's lowest saddle for a stage, unless that fails. "], "molecules": {"BBr3": {"spin": "singlet", "reacting_bonds": ["B–Br 1.89 Å, order 1.38"], "charges_e": ["B +0.09"], "dipole_D": 0.0, "symmetry_number": 6}, "(CH3)3CNH2": {"spin": "singlet", "reacting_bonds": ["H–N 1.02 Å, order 0.99"], "dipole_D": 1.29, "symmetry_number": 1}, "BBr2NHC(CH3)3": {"spin": "singlet", "reacting_bonds": ["B–N 1.38 Å, order 1.54"], "charges_e": ["B +0.12"], "dipole_D": 3.54, "symmetry_number": 1}, "HBr": {"spin": "singlet", "reacting_bonds": ["H–Br 1.42 Å, order 0.99"], "dipole_D": 0.95, "symmetry_number": 1}}, "reaction_enthalpy_at_298_K_kJ_mol": {"ωB97M-V": -73.3, "PW6B95-D3(BJ)": -69.5, "PBE0-D3(BJ)": -67.9, "r²SCAN-D4": -64.9, "CCSD(T)": -70.5, "range": "8.4 kJ/mol, 12% of their mean size", "signs": "agree"}, "of_which_zero_point_kJ_mol": -7.6, "reaction_entropy_at_298_K_J_mol_K": -24.4, "ωB97M-V_reaction_free_energy_at_1_bar_kJ_mol": {"100 °C": -63.8, "200 °C": -60.8, "300 °C": -57.8, "400 °C": -54.8}, "paths": [{"whole_spin": "singlet", "tries": 264, "path": "The lowest found. A lower one may exist.", "stages": [{"saddle_between": "the reactants' complex and the products' complex, by descents on the potential, whose saddle is like this one", "imaginary_mode_cm-1": "256i", "enthalpy_over_the_free_reactants_at_298_K_kJ_mol": {"ωB97M-V": -18.5, "PW6B95-D3(BJ)": -13.7, "PBE0-D3(BJ)": -27.0, "r²SCAN-D4": -24.5, "range": "13.3 kJ/mol, 64% of their mean size", "signs": "agree"}, "of_which_zero_point_kJ_mol": -0.2, "entropy_at_298_K_J_mol_K": -174.6, "parting": ["B–Br 3.02 Å, order 0.24", "H–N 1.14 Å, order 0.59"], "forming": ["B–N 1.51 Å, order 1.05", "H–Br 1.88 Å, order 0.45"], "charge_on_the_first_reactants_atoms_e": -0.34, "structure_Å": "Br 0.00 0.00 0.00; B 1.61 -0.93 0.36; Br 1.84 -2.69 -0.26; Br 3.62 0.59 -1.30; C 4.56 -1.69 1.67; H 5.07 -1.08 0.91; H 4.18 -2.59 1.18; H 5.29 -1.99 2.43; C 3.44 -0.89 2.35; C 4.05 0.28 3.13; H 3.27 0.89 3.62; H 4.72 -0.10 3.92; H 4.64 0.93 2.47; C 2.58 -1.76 3.26; H 1.78 -1.18 3.73; H 3.21 -2.19 4.06; H 2.13 -2.60 2.70; N 2.55 -0.24 1.31; H 3.18 0.24 0.49; H 2.05 0.53 1.75"}], "lowest_complexes_found": [{"what": "the reactants' complex", "enthalpy_over_the_free_reactants_at_298_K_kJ_mol": {"ωB97M-V": -122.9, "PW6B95-D3(BJ)": -114.6, "PBE0-D3(BJ)": -125.1, "r²SCAN-D4": -112.5, "range": "12.6 kJ/mol, 11% of their mean size", "signs": "agree"}, "entropy_at_298_K_J_mol_K": -177.5, "parting": ["B–Br 2.01 Å, order 1.15", "H–N 1.02 Å, order 0.91"], "forming": ["B–N 1.62 Å, order 0.87", "H–Br 2.67 Å, order 0.02"], "charge_on_the_first_reactants_atoms_e": -0.4}]}], "rates": {"°C": [100, 200, 300, 400], "log10_rate_constant_cm3_per_molecule_and_s": {"ωB97M-V": [-13.1, -13.6, -13.9, -14.1], "PW6B95-D3(BJ)": [-13.8, -14.1, -14.3, -14.5], "PBE0-D3(BJ)": [-11.9, -12.6, -13.1, -13.4], "r²SCAN-D4": [-12.2, -12.9, -13.3, -13.6], "range": [1.9, 1.5, 1.2, 1.1]}, "ωB97M-V_log10_chance_per_collision": [-3.5, -4.1, -4.5, -4.7], "ωB97M-V_limited_at_300_°C_by": "a saddle", "ωB97M-V_tunnelling_factor_at_the_highest_saddle": [1.0, 1.0, 1.0, 1.0]}, "doubts": ["Some of these results are doubtful; see the notes after them."], "notes_on_the_results": {"doubts": ["Its highest saddle lies below the free reactants in electronic energy, where transition-state theory overstates the rate. No barrier was sought on the way into the complex before it."]}, "run_times": ["search over shapes, conformers and spins, with the learned potential OrbMol-v2, 4 runs (2 to 18 atoms): 14 to 39 s each on 4 vCPUs (AMD EPYC).", "ωB97X-D3(BJ) relaxations and vibrations, and single points in four functionals, in PySCF, 2 runs (4 to 18 atoms): 130 to 1,641 s each on 8 vCPUs (AMD EPYC).", "ωB97X-D3(BJ) relaxations and vibrations, and single points in four functionals, in PySCF, 2 runs (2 to 16 atoms): 10 to 340 s each on 4 vCPUs (AMD EPYC).", "search for a reaction's path, with the learned potential OrbMol-v2, 2 runs (20 atoms): 551 to 976 s each on 16 vCPUs (AMD EPYC).", "ωB97X-D3(BJ) saddle search and vibrations, and single points in four functionals, in PySCF (20 atoms): 1,091 s on 16 vCPUs (AMD EPYC).", "ωB97X-D3(BJ) relaxation of a complex, its vibrations, and single points in four functionals, in PySCF (20 atoms): 1,752 s on 16 vCPUs (AMD EPYC).", "CCSD(T) in a triple-zeta basis, and MP2 in that and a quadruple-zeta one, in PySCF (4 atoms): 186 s on 8 vCPUs (AMD EPYC).", "CCSD(T) in a triple-zeta basis, and MP2 in that and a quadruple-zeta one, in PySCF (16 atoms): 439 s on 16 vCPUs (AMD EPYC).", "CCSD(T) in a triple-zeta basis, and MP2 in that and a quadruple-zeta one, in PySCF (18 atoms): 4,017 s on 32 vCPUs (AMD EPYC).", "CCSD(T) in a triple-zeta basis, and MP2 in that and a quadruple-zeta one, in PySCF (2 atoms): 6 s on 4 vCPUs (AMD EPYC)."]}